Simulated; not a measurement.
{"property": "how strain changes a point defect's energies", "host": "zinc-blende InP", "formula": "InP", "defect": "O on a site of P paired with P on a site of In", "symbol": "O_P–P_In", "method": "Plane-wave PAW DFT, in a supercell of 256 sites with one k-point away from Γ, Gaussian smearing of 0.01 eV and no symmetry, at 0 K and without vibrations, dispersion or spin–orbit coupling. Each charge starts from its own lowest site, structure and spin, which a search of many sites, rebonded shapes and random moves had found in r²SCAN and HSE06, without strain and with an older build. Other low shapes or spins were tried again here, and any that came lower was taken. HSE06 relaxed the atoms to 0.005 eV/Å without strain, and to 0.01 at each strain of the series. DD-r²SCAN and r²SCAN each moved the atoms again, without strain. Each method has its own lattice and elastic constants, and its cutoff's middle is 510 eV in HSE06, 570 eV in DD-r²SCAN and 570 eV in r²SCAN. DD-r²SCAN is a dielectric-dependent global hybrid on r²SCAN, whose 10.3% of exact exchange is the inverse of r²SCAN's optical permittivity. Each relaxed cell was searched for lower electronic states. A strained one starts from the unstrained structure and magnetic order, so another form may come lower under strain. Dipoles come from the stress less the perfect supercell's, averaged over the defect's own symmetry. Charged formation energies have Kumagai and Oba's correction, with r²SCAN's static permittivity and its slope in the strain. Their dipoles take the band edge's own slope, in place of the program's estimated offset.", "known_error": "Against measurements, and as a share of their mean size, HSE06 missed the volumes of 12 dopants in Si, Ge, GaAs and diamond by 20% on average, the pressure shifts of 16 levels in Si, Ge, GaAs and InP by 19%, and the traceless dipoles of 6 defects in Si and diamond by 26%, with every clear sign right. Most of those levels' shifts are largely the band's own. No other host was checked, and so no oxide or nitride.", "definitions": "Strain and stress are positive in tension. The conventional cell's a lies along x and its b in the plane of x and y, and tensors are listed as xx, yy, zz, yz, xz and xy. The elastic dipole is minus the formation energy's slope in the strain, with the atoms' chemical potentials fixed. The relaxation volume is that energy's slope in the pressure, where 1 Å³ is 6.24 meV/GPa. It's the crystal's change of volume at a fixed number of sites. An atom's listed neighbours are only its nearest, and may leave out bonds that are over about a tenth longer. A charged defect's values depend on where its electrons go, and have the Fermi level tied to the valence band's top unless they name the conduction band. Where a strain splits either edge, dipoles and slopes take its mean, while the series takes the highest valence state and the lowest conduction one. Under biaxial strain the crystal is a film on the named plane with a free face, and under uniaxial stress a bar along the named direction with free sides, both by linear elasticity. Slopes are for the printed orientation under each equivalent plane or direction. The series takes at each sign the one that lowers the energy most, as if the defect could turn. Each charge is oriented and turned by itself, so the difference of two charges' printed slopes needn't be a level's.", "notes": ["In HSE06 the correction for the charge's images gives +3 Å³ of the relaxation volume of the charge +3, which is less sure for that."], "host_crystal": {"space_group": "F-43m", "a_b_c_Å": {"HSE06": [5.902, 5.902, 5.902], "DD-r²SCAN": [5.892, 5.892, 5.892], "r²SCAN": [5.907, 5.907, 5.907]}, "volume_per_atom_Å3": {"HSE06": 25.7, "DD-r²SCAN": 25.57, "r²SCAN": 25.76}, "bulk_modulus_GPa": {"HSE06": 69, "DD-r²SCAN": 71, "r²SCAN": 68}, "elastic_constants_in_HSE06_GPa": {"C11": 100, "C12": 54, "C44": 47}, "band_gap_eV": {"HSE06": 1.36, "DD-r²SCAN": 1.53, "r²SCAN": 1.03}, "gap_under_pressure_meV_per_GPa": {"HSE06": 88.6, "DD-r²SCAN": 87.6, "r²SCAN": 85.4}, "dipole_to_add_per_unit_charge_for_the_conduction_band_in_HSE06_eV": [6.1, 6.1, 6.1, 0.0, 0.0, 0.0]}, "states": [{"charge": 3, "net_spin_μB": 0, "structure_in_HSE06": {"point_group_within_0.04_Å": "3m", "in_words": "One O has 1 P at 1.50 Å, and lies 1.11 Å from a site of P, which in the perfect crystal has 4 neighbours at a mean 2.56 Å. One P has 1 O at 1.50 Å and 3 P at 2.26 Å, and lies on a site of In, which in the perfect crystal has 4 neighbours at a mean 2.56 Å. The host's other largest moves are In by 0.45 Å, In by 0.45 Å and In by 0.45 Å.", "nearest_atoms_Å": ["O 0.43 0.43 -0.43", "P -0.43 -0.43 0.43", "P -1.76 -1.76 -0.84", "P 0.84 -1.76 1.75", "P -1.76 0.84 1.75", "In 2.81 2.81 0.67", "In 2.81 -0.67 -2.81", "In -0.67 2.81 -2.81"]}, "Bader_charges_and_volumes_in_HSE06": "O -1.51 e and 23.6 Å³; P +1.31 e and 13.3 Å³; the perfect host's In +0.99 e and 21.4 Å³; the perfect host's P -0.99 e and 30.0 Å³", "elastic_dipole_eV": {"HSE06": [1.8, 1.8, 1.8, -2.3, -2.3, 2.3], "DD-r²SCAN": [1.1, 1.1, 1.1, -2.3, -2.3, 2.3], "r²SCAN": [1.3, 1.3, 1.3, -2.2, -2.2, 2.2]}, "relaxation_volume_Å3": {"HSE06": 4.1, "DD-r²SCAN": 2.6, "r²SCAN": 3.0}, "relaxation_volume_with_the_Fermi_level_at_the_conduction_band_Å3": {"HSE06": 46.7, "DD-r²SCAN": 44.7, "r²SCAN": 44.1}, "slopes_of_the_formation_energy": {"meV_per_%_of_biaxial_strain": {"(0 0 1), (0 1 0), (1 0 0)": {"HSE06": -17, "DD-r²SCAN": -10, "r²SCAN": -12}}, "meV_per_%_of_strain_under_uniaxial_stress": {"[1 1 0], [1 0 -1], [0 1 -1]": {"HSE06": -32, "DD-r²SCAN": -28, "r²SCAN": -28}, "[1 -1 0], [0 1 1], [1 0 1]": {"HSE06": 15, "DD-r²SCAN": 18, "r²SCAN": 16}}}}, {"charge": 1, "net_spin_μB": 0, "structure_in_HSE06": {"point_group_within_0.04_Å": "3m", "in_words": "One O has 3 In at 2.16 Å, and lies 0.73 Å from a site of P, which in the perfect crystal has 4 neighbours at a mean 2.56 Å. One P has 3 P at 2.26 Å, and lies on a site of In, which in the perfect crystal has 4 neighbours at a mean 2.56 Å. The host's other largest moves are P by 0.31 Å, P by 0.31 Å and P by 0.31 Å.", "nearest_atoms_Å": ["P 0.98 -0.97 -0.97", "O -0.98 0.97 0.97", "In -1.98 1.98 -0.65", "In 0.65 1.98 1.98", "In -1.98 -0.65 1.98", "P -0.27 -2.31 -2.31", "P 2.31 0.27 -2.31", "P 2.31 -2.31 0.27"]}, "Bader_charges_and_volumes_in_HSE06": "O -1.28 e and 17.4 Å³; P +0.05 e and 24.5 Å³", "elastic_dipole_eV": {"HSE06": [-11.4, -11.4, -11.4, 6.8, -6.8, -6.8], "DD-r²SCAN": [-11.7, -11.7, -11.7, 6.8, -6.8, -6.8], "r²SCAN": [-11.1, -11.1, -11.1, 6.5, -6.5, -6.5]}, "relaxation_volume_Å3": {"HSE06": -26.4, "DD-r²SCAN": -26.3, "r²SCAN": -26.1}, "relaxation_volume_with_the_Fermi_level_at_the_conduction_band_Å3": {"HSE06": -12.2, "DD-r²SCAN": -12.2, "r²SCAN": -12.4}, "slopes_of_the_formation_energy": {"meV_per_%_of_biaxial_strain": {"(0 0 1), (0 1 0), (1 0 0)": {"HSE06": 106, "DD-r²SCAN": 106, "r²SCAN": 101}}, "meV_per_%_of_strain_under_uniaxial_stress": {"[1 1 0], [0 1 -1], [1 0 1]": {"HSE06": 122, "DD-r²SCAN": 121, "r²SCAN": 116}, "[1 -1 0], [1 0 -1], [0 1 1]": {"HSE06": -17, "DD-r²SCAN": -16, "r²SCAN": -16}}}}], "levels": [{"transition": "(+3/+1)", "notes": ["In r²SCAN it lies outside the gap."], "above_the_valence_band_eV": {"HSE06": 0.2, "DD-r²SCAN": 0.08, "r²SCAN": -0.16}, "growth_of_its_distance_from_the_valence_band_meV_per_GPa": {"HSE06": -95, "DD-r²SCAN": -90, "r²SCAN": -91}, "growth_of_its_distance_from_the_conduction_band_meV_per_GPa": {"HSE06": 184, "DD-r²SCAN": 178, "r²SCAN": 176}}], "agreement_of_the_methods": "Each of the defect's volumes and slopes has 3 methods. Of the 12 that aren't close to zero, they agree on every sign, and their range is a median 5% of the largest size. They agree on the order of the charges' volumes.", "series_in_HSE06": {"hydrostatic_pressure": {"volume_change_%": [-1.5, 0.0, 1.5], "pressure_GPa": [1.08, 0.0, -1.0], "band_gap_eV": [1.456, 1.364, 1.272], "charge_+3": {"change_in_formation_energy_meV": [21, 0, -34], "the_same_at_the_conduction_band_meV": [297, 0, -311], "mean_distance_from_O_to_its_1_nearest_P_Å": [1.504, 1.502, 1.5], "mean_distance_from_P_to_its_1_nearest_O_Å": [1.504, 1.502, 1.5]}, "charge_+1": {"change_in_formation_energy_meV": [-176, 0, 165], "the_same_at_the_conduction_band_meV": [-84, 0, 73], "mean_distance_from_O_to_its_3_nearest_In_Å": [2.149, 2.158, 2.168], "mean_distance_from_P_to_its_3_nearest_P_Å": [2.252, 2.26, 2.269]}, "(+3/+1)_above_the_valence_band_eV": [0.099, 0.197, 0.297]}, "biaxial_strain_on_(0 0 1)_unless_another_is_named": {"strain_%": [-2.0, -1.0, 0.0, 1.0, 2.0], "stress_GPa": [-2.05, -0.99, 0.0, 0.94, 1.82], "volume_change_per_unit_strain": 0.93, "band_gap_eV": [1.398, 1.384, 1.364, 1.24, 1.119], "rise_of_the_valence_top_beyond_its_mean_slope_meV": [75, 36, 0, 66, 127], "what_spin–orbit_coupling_would_add_to_that_rise_meV": [-3, -2, 0, -21, -28], "charge_+3": {"change_in_formation_energy_meV": [208, 113, 0, 170, 309], "the_same_at_the_conduction_band_meV": [310, 172, 0, -202, -427], "mean_distance_from_O_to_its_1_nearest_P_Å": [1.507, 1.504, 1.502, 1.501, 1.5], "mean_distance_from_P_to_its_1_nearest_O_Å": [1.507, 1.504, 1.502, 1.501, 1.5]}, "charge_+1": {"change_in_formation_energy_meV": [-164, -76, 0, 166, 315], "the_same_at_the_conduction_band_meV": [-130, -57, 0, 41, 70], "mean_distance_from_O_to_its_3_nearest_In_Å": [2.147, 2.153, 2.158, 2.164, 2.17], "mean_distance_from_P_to_its_3_nearest_P_Å": [2.25, 2.255, 2.26, 2.266, 2.271]}, "(+3/+1)_above_the_valence_band_eV": [0.011, 0.102, 0.197, 0.195, 0.2]}, "uniaxial_stress_along_[1 1 0]_unless_another_is_named": {"strain_%": [-1.0, 0.0, 1.0], "stress_GPa": [-0.97, 0.0, 0.94], "volume_change_per_unit_strain": 0.46, "band_gap_eV": [1.339, 1.364, 1.302], "rise_of_the_valence_top_beyond_its_mean_slope_meV": [51, 0, 32], "what_spin–orbit_coupling_would_add_to_that_rise_meV": [-18, 0, -8], "charge_+3": {"direction": ["[1 -1 0]", null, "[1 1 0]"], "change_in_formation_energy_meV": [135, 0, 59], "the_same_at_the_conduction_band_meV": [59, 0, -128], "mean_distance_from_O_to_its_1_nearest_P_Å": [1.502, 1.502, 1.501], "mean_distance_from_P_to_its_1_nearest_O_Å": [1.502, 1.502, 1.501]}, "charge_+1": {"direction": ["[1 1 0]", null, "[1 -1 0]"], "change_in_formation_energy_meV": [-72, 0, 12], "the_same_at_the_conduction_band_meV": [-97, 0, -50], "mean_distance_from_O_to_its_3_nearest_In_Å": [2.154, 2.158, 2.16], "mean_distance_from_P_to_its_3_nearest_P_Å": [2.256, 2.26, 2.262]}, "(+3/+1)_above_the_valence_band_eV": [0.094, 0.197, 0.174]}}, "run_times": ["r²SCAN relaxation and search for lower states of the perfect supercell, in the DFT code (256 atoms): 238 s on 32 vCPUs (AMD EPYC).", "r²SCAN relaxation, in the DFT code, 4 runs (256 atoms): 175 to 704 s each on 16 vCPUs (AMD EPYC, Intel Xeon).", "HSE06 relaxation and search for lower states of the perfect supercell, in the DFT code (256 atoms): 87 s on one H200.", "HSE06 relaxation and search for lower states, in the DFT code, 2 runs (256 atoms): 101 s each on one H200.", "HSE06 relaxations and searches for lower states under strain of the perfect supercell, in the DFT code, 3 runs (256 atoms): 165 to 314 s each on one H200.", "HSE06 relaxations and searches for lower states under strain of the perfect supercell, in the DFT code (256 atoms): 186 s on one H100.", "HSE06 relaxations and searches for lower states under strain, in the DFT code, 2 runs (256 atoms): 741 to 776 s each on one H200.", "DD-r²SCAN relaxation and search for lower states of the perfect supercell, in the DFT code (256 atoms): 119 s on one H200.", "DD-r²SCAN relaxation and search for lower states, in the DFT code, 2 runs (256 atoms): 132 to 134 s each on one H200.", "r²SCAN relaxation and search for lower states, in the DFT code, 2 runs (256 atoms): 288 to 430 s each on 32 vCPUs (AMD EPYC)."]}